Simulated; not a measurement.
{"formula": "Ca4In3Si", "space_group": "Pmm2", "property": "plasma frequency and Fermi velocity", "method": {"name": "r²SCAN", "program": "The DFT code and BoltzTraP2 26.3.1", "known_error": "In our tests on 28 metals, its plasma frequencies missed the measured ones by 13% in the median and were mostly too high, most of all in the magnets Fe and FeSn, at 1.7 and 2.6 times the measured."}, "notes": ["BoltzTraP2 interpolated the bands from 1045 irreducible k-points. The sums over the Fermi surface are at 300 K, without spin–orbit coupling. The plasma frequency is Drude's, unscreened. All electrons are taken to have one mean free path λ, which isn't calculated. Correlations that make electrons heavier are left out."], "values": {"plasma_frequency_eV": 3.47, "rms_fermi_velocity_1e5_m_per_s": 5.18, "resistivity_times_mean_free_path_1e-16_ohm_m2": 24.0, "lowest_plasma_frequency_eV": 1.28, "highest_plasma_frequency_eV": 5.08, "resistivity_times_mean_free_path_along_best_axis_1e-16_ohm_m2": 13.0, "resistivity_times_mean_free_path_along_worst_axis_1e-16_ohm_m2": 87.3}, "structure": {"cell": {"a": 4.488, "b": 4.444, "c": 11.665}, "sites": [["Ca", "1a", 0, 0, 0], ["Ca", "1b", 0, 0.5, 0.4905], ["Ca", "1c", 0.5, 0, 0.2678], ["Ca", "1d", 0.5, 0.5, 0.7942], ["In", "1a", 0, 0, 0.7177], ["In", "1b", 0, 0.5, 0.2048], ["In", "1c", 0.5, 0, 0.5583], ["Si", "1d", 0.5, 0.5, 0.0644]], "relaxed_in": "r²SCAN", "starting_structure": "a guess, made by putting other elements into a known structure and scaling its cell"}, "ground_state": {"method": "r²SCAN", "program": "dft", "energy_above_hull_meV_per_atom": 57, "magnetic_order": "none"}, "notes_on_the_results": {"notes": ["The plasma frequency is 5.08 eV along b, 2.93 along a and 1.28 along c, with a root mean square of 3.47. On their own k-mesh, these sums have 0.50 states per eV and atom at the Fermi level.", "The resistivity times λ is 13.0 × 10⁻¹⁶ Ω m² along b, 27.2 along a and 87.3 along c, with a harmonic mean of 24.0."]}, "run_times": {"this_property": ["r²SCAN single point with band energies (8 atoms, 196 k-points, bands at 72 k-points): 24 s on 4 vCPUs (AMD EPYC).", "r²SCAN single point with band energies, 6 runs (8 atoms, 196 k-points): from 9 s (bands at 168 k-points) to 31 s (bands at 1,045 k-points) on 16 vCPUs (AMD EPYC), summing to 1.9 min.", "BoltzTraP2, band interpolation and Boltzmann transport, 4 runs (8 atoms, 5 bands): from 4 s (72 irreducible k-points) to 10 s (1,045 irreducible k-points) on 4 vCPUs (AMD EPYC), summing to 24 s.", "Together these used 33 vCPU-minutes."]}}